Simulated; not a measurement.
{"reaction": "SiH3N(CH3)2 + SiF4 → SiH2FN(CH3)2 + SiHF3", "what": "Exchange of ligands in the gas: H on Si changes places with F on the Si of SiF4.", "about": "One reaction of two uncharged molecules in the gas. The first is a precursor for atomic layer or chemical vapour deposition, a fragment of one or the product of its earlier exchanges, and the other a co-reactant, etchant, by-product or radical that it may meet. Such reactions run where doses overlap, and are only analogues of those on a surface. The reaction was listed by rule, so the same pair may react faster in another way, and its molecules may never have been made. Each is taken as a monomer, though some, such as BH3 and many of Al's, dimerise. Formulas show which atoms are joined, and no multiple bonds.", "method": {"program": "PySCF 2.15.1, in Gaussian basis sets with density fitting. Elements beyond Kr have scalar-relativistic core potentials, and lighter ones no relativity.", "search": "The learned potential OrbMol-v2 searched each molecule's shapes, conformers and spins. It sought the path from random guesses with the bonds half made, and by drawing the free molecules together, and followed each saddle down on both sides. Isomers of one complex are taken to interconvert freely.", "structures": "The lowest few forms of each molecule and the lowest path's saddles were relaxed in ωB97X-D3(BJ), in def2-TZVP with def2-SVP on C and H. So were that path's intermediates, and the reactants' complex and the deepest one where the potential binds them by over 34 kJ/mol, in one whole spin. That functional also gave the harmonic vibrations (by finite differences), the dipoles, the Mayer bond orders and the Hirshfeld charges, whose free atoms are spherical, spin-restricted Hartree–Fock ones.", "energies": "Single points on those structures in def2-TZVPD, with no counterpoise correction. ωB97M-V is the main method, and each molecule has the spin that is lowest in it. Open shells are unrestricted, and so is a singlet saddle, pair's complex or molecule with a partly filled d shell, where ωB97X-D3(BJ) finds that lower. Those states were tested for stability only in that functional, from which the others start. The d⁰ molecules of Cr, Ru and Os were tested too, unless a doubt says otherwise, but are taken as open shells only where all four functionals prefer that by 8 kJ/mol or more, since exact exchange favours it. Other singlet molecules are restricted and untested. r²SCAN has no exact exchange, and usually puts barriers too low. Spin–orbit coupling is left out, but for the levels of free O, OH and halogen atoms, which are from separate first-order PBE0 runs in our DFT code.", "CCSD(T)": "On restricted Hartree–Fock orbitals with a frozen core, in def2-TZVPP, plus MP2's change on going to def2-QZVPP. It isn't extrapolated to a complete basis. Transition metals' outer s and p shells, and the d shells of Ga to Br and In to I, are correlated in these valence bases with no counterpoise correction, which overbinds their saddles and complexes (by up to 26 kJ/mol, or 39%, in a few tests in MP2).", "thermal_terms": "Ideal gases at 1 bar, of rigid rotors with unscaled harmonic vibrations, each in one conformer. The entropy of modes under about 100 cm⁻¹ is damped by Grimme's formula. All the methods share these terms.", "rates": "Transition-state theory from the free reactants over each saddle, with Eckart's tunnelling. That is in series with their meeting, as hard spheres 5 Å across, and with the products' parting, by detailed balance with such a meeting (or for a single product, with its falling apart at kT/h). They're forward rates, in the limit of high pressure, with any complex in a steady state. An error of 10 kJ/mol changes one eightfold at 300 °C. The shared entropies' error can be tenfold too, and isn't in the spread."}, "known_errors": ["Against measurements on small molecules, ωB97M-V missed three of our five marks. Its reaction enthalpies are off by 7 kJ/mol on average (8%) in 27 cases with no transition metal, which passed, and by 20 (24%) in 14 with one, which missed. Its 16 rates of abstraction are off threefold on average, which passed. Its 12 other rates are off twentyfold, and their changes between like cases by 106%, which missed. The worst are its only two of transition metals: Ti(NMe2)4 with NH3 is ten million times too slow, for no known reason, and Fe(CO)4 with H2, which changes spin, 20,000 times too fast. Its 20 activation energies are off by 7 kJ/mol (42%), which missed. In that order CCSD(T), which lacks that Ti case, is off by 6%, 16%, elevenfold, eightfold and 21%. Four more cases have no calculated rate. Nearly all the rates are of silanes and germanes, and none is of Mo, W, Ru, Rh or Ir, nor of an exchange between centres, a silylation, an addition to an oxo or a transfer of O.", "In 47 random cases with a rate, most of them small, a separate search from other random starts gave one over ten times higher in 1 (2%), by 300,000 times, and over ten times lower in 2.", "DFT refines only the potential's lowest saddle for a stage, unless that fails. "], "molecules": {"SiH3N(CH3)2": {"spin": "singlet", "reacting_bonds": ["Si–H 1.49 Å, order 0.95"], "charges_e": ["Si +0.34"], "dipole_D": 1.06, "symmetry_number": 1}, "SiF4": {"spin": "singlet", "reacting_bonds": ["Si–F 1.57 Å, order 1.20"], "charges_e": ["Si +0.69"], "dipole_D": 0.0, "symmetry_number": 12}, "SiH2FN(CH3)2": {"spin": "singlet", "reacting_bonds": ["Si–F 1.61 Å, order 1.07"], "charges_e": ["Si +0.43"], "dipole_D": 2.1, "symmetry_number": 1}, "SiHF3": {"spin": "singlet", "reacting_bonds": ["Si–H 1.46 Å, order 0.97"], "charges_e": ["Si +0.61"], "dipole_D": 1.33, "symmetry_number": 3}}, "reaction_enthalpy_at_298_K_kJ_mol": {"ωB97M-V": -15.0, "PW6B95-D3(BJ)": -15.3, "PBE0-D3(BJ)": -13.1, "r²SCAN-D4": -10.5, "CCSD(T)": -11.6, "range": "4.8 kJ/mol, 37% of their mean size", "signs": "agree"}, "of_which_zero_point_kJ_mol": 3.3, "reaction_entropy_at_298_K_J_mol_K": 9.1, "ωB97M-V_reaction_free_energy_at_1_bar_kJ_mol": {"100 °C": -18.2, "200 °C": -18.8, "300 °C": -19.3, "400 °C": -19.8}, "paths": [{"whole_spin": "singlet", "tries": 176, "path": "The lowest found. A lower one may exist.", "stages": [{"saddle_between": "the reactants' complex and the products' complex, by descents on the potential, whose saddle is like this one", "imaginary_mode_cm-1": "205i", "enthalpy_over_the_free_reactants_at_298_K_kJ_mol": {"ωB97M-V": 127.5, "PW6B95-D3(BJ)": 120.0, "PBE0-D3(BJ)": 123.9, "r²SCAN-D4": 121.4, "CCSD(T)": 143.8, "range": "23.8 kJ/mol, 19% of their mean size", "signs": "agree"}, "of_which_zero_point_kJ_mol": 7.5, "entropy_at_298_K_J_mol_K": -163.6, "parting": ["Si–H 1.73 Å, order 0.41", "Si–F 1.78 Å, order 0.68"], "forming": ["Si–F 1.97 Å, order 0.43", "Si–H 1.58 Å, order 0.56"], "other_bonds_between_the_two": ["Si–Si 2.79 Å, order 0.20"], "charge_on_the_first_reactants_atoms_e": 0.2, "structure_Å": "C 0.00 0.00 0.00; H 0.04 1.02 -0.41; H 1.03 -0.37 0.10; H -0.52 -0.64 -0.72; N -0.66 -0.02 1.30; C 0.08 0.68 2.33; H 0.25 1.73 2.05; H 1.07 0.20 2.49; H -0.46 0.66 3.29; Si -2.22 -0.62 1.57; H -2.65 -1.98 1.20; H -2.36 -0.52 3.05; H -3.54 0.49 1.64; F -5.00 0.63 -0.73; Si -3.89 1.18 0.26; F -2.88 2.26 -0.31; F -2.80 -0.14 -0.24; F -4.82 2.14 1.16"}]}], "rates": {"°C": [100, 200, 300, 400], "log10_rate_constant_cm3_per_molecule_and_s": {"ωB97M-V": [-32.9, -29.0, -26.5, -24.7], "PW6B95-D3(BJ)": [-31.8, -28.2, -25.8, -24.1], "PBE0-D3(BJ)": [-32.4, -28.6, -26.2, -24.4], "r²SCAN-D4": [-32.0, -28.4, -25.9, -24.2], "CCSD(T)": [-35.2, -30.8, -28.0, -26.0], "range": [3.4, 2.6, 2.2, 1.9]}, "ωB97M-V_log10_chance_per_collision": [-23.4, -19.6, -17.1, -15.4], "ωB97M-V_limited_at_300_°C_by": "a saddle", "ωB97M-V_tunnelling_factor_at_the_highest_saddle": [1.0, 1.0, 1.0, 1.0]}, "run_times": ["search over shapes, conformers and spins, with the learned potential OrbMol-v2, 4 runs (5 to 13 atoms): 12 to 29 s each on 4 vCPUs (AMD EPYC, Intel Xeon).", "ωB97X-D3(BJ) relaxations and vibrations, and single points in four functionals, in PySCF, 2 runs (5 to 13 atoms): 61 to 245 s each on 4 vCPUs (AMD EPYC).", "ωB97X-D3(BJ) relaxations and vibrations, and single points in four functionals, in PySCF, 2 runs (5 to 13 atoms): 58 to 333 s each on 8 vCPUs (AMD EPYC, Intel Xeon).", "search for a reaction's path, with the learned potential OrbMol-v2, 2 runs (18 atoms): 520 to 649 s each on 16 vCPUs (AMD EPYC).", "ωB97X-D3(BJ) saddle search and vibrations, and single points in four functionals, in PySCF (18 atoms): 573 s on 16 vCPUs (AMD EPYC).", "CCSD(T) in a triple-zeta basis, and MP2 in that and a quadruple-zeta one, in PySCF (18 atoms): 3,760 s on 32 vCPUs (AMD EPYC).", "CCSD(T) in a triple-zeta basis, and MP2 in that and a quadruple-zeta one, in PySCF, 3 runs (5 to 13 atoms): 86 to 711 s each on 8 vCPUs (AMD EPYC).", "CCSD(T) in a triple-zeta basis, and MP2 in that and a quadruple-zeta one, in PySCF (5 atoms): 62 s on 4 vCPUs (AMD EPYC)."]}